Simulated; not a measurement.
{"formula": "Ra2CdOsO6", "space_group": "Fm-3m", "property": "magnetic ground state among collinear orders", "method": {"name": "r²SCAN", "program": "dft", "known_error": "On oxides and halides that come out as metals without a U in our tests, it told rightly whether a magnet has a net moment or is an antiferromagnet in 25 of 44, and gave moments to 32 of 38 that have no magnetic order."}, "notes": ["The moments are spins alone, and a site's is that within a sphere whose radius is about 0.4 of its atom's shortest bond. That holds only a third to three quarters of a 4d or 5d ion's spin.", "The values with spin–orbit coupling rest on a further run, with no atom moved and the spins started along c. All the others leave it out.", "Nearly all the compounds of Ra from which the hull is built are copies of like elements' compounds, so a missing competing phase is likelier than usual.", "Without a U, r²SCAN can turn an insulating oxide or halide with moments into a metal.", "The magnetic orders were compared without spin–orbit coupling, which is strong on Os, and can change which is lowest.", "r²SCAN can give a metal moments that are too large, or that the real one lacks, and can choose the wrong order."], "caution": "Some of these results are doubtful; see the notes after them.", "structure": {"cell": {"a": 8.424}, "sites": [["Ra", "8c", 0.25, 0.25, 0.25], ["Cd", "4a", 0, 0, 0], ["Os", "4b", 0.5, 0.5, 0.5], ["O", "24e", 0.271, 0, 0]], "relaxed_in": "r²SCAN", "starting_structure": "a guess, made by putting other elements into another crystal's structure, with its cell estimated from like compounds, by learned potentials and a fit to DFT's volumes"}, "values": {"magnetic_order": "antiferromagnetic", "kind_of_order_is_decided_in_this_method": false, "net_moment_μB_per_formula_unit": 0.0, "site_moments_μB": {"Os": [0.88, -0.88], "O": [0.07, -0.07]}, "with_spin_orbit": {"sizes_of_spin_moments_μB": {"Os": 0.83}}, "without_it_on_the_same_k_points": {"sizes_of_spin_moments_μB": {"Os": 0.88}}, "list_of_orders": [{"order": "parallel spins", "energy_meV_per_magnetic_atom": 0}, {"order": "the ground state's order (spins opposed in half of the Os–Os pairs at 5.96 Å)", "energy_meV_per_magnetic_atom": 0.0}, {"order": "spins opposed in 2/3 of the Os–Os pairs at 5.96 Å", "energy_meV_per_magnetic_atom": 4.6}, {"order": "no moments", "energy_meV_per_magnetic_atom": 369}]}, "ground_state": {"method": "r²SCAN", "program": "dft", "energy_above_hull_meV_per_atom": 0}, "notes_on_the_results": {"notes": ["By their coarse meshes of k-points, the list's energies can be several meV off.", "The magnetic order is undecided, since the lowest states are too close to rank with confidence. One of them has a net moment of 2.0 μB per formula unit, and the values are for another. Spins are opposed in half of the Os–Os pairs at 5.96 Å and in all at 8.42 Å. The spins form alternating (111) layers, 4.9 Å apart.", "This is the lowest state found from eight collinear starts. The list's distances and energies, per Os, are from rougher runs with fewer k-points, on the structure relaxed from parallel spins. With the two compared states relaxed and with the full k-points, this state lies 0.4 meV per Os below parallel spins.", "The Os ions lie on a symmetry axis and, by a rough count from the net moment, may have their d level partly filled. Uniform strains that split it led to no clearly lower state, but no run started from a Jahn–Teller distortion that alternates from ion to ion. So r²SCAN could have missed a gap that needs such a distortion, or an order of the orbitals or charges.", "In its magnetic order, a distortion shifts atoms by up to 0.01 Å, which is averaged out in the structure that is given."]}}